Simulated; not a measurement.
{"formula": "Mg3Au4In7", "space_group": "C2/m", "property": "Bader charges", "method": {"name": "r²SCAN, with Bader's analysis of the density", "program": "our DFT code", "known_error": "In our tests on over 100 crystals, our DFT code's and VASP's mean charges of an element differed by 0.01 e in the median, and by about 0.3 e at most, in perchlorates, where our DFT code's match a calculation with all the electrons."}, "notes": ["Sites are numbered by element in the order of the structure's list, and are given only where an element's atoms differ by 0.05 e or more.", "A Bader charge is not an oxidation state: in a salt it's usually smaller, and in an alloy it also counts how the atoms share the space.", "Our own script averages the atoms' charges, and gives any maximum of the density on a bond between two like atoms of a non-metal or metalloid to those atoms.", "Electrons between the atoms, as in an electride, count as an atom's unless the density has a maximum there.", "The values leave out spin–orbit coupling."], "caution": "The crystal's structure or ground state is in some doubt; see the notes after the results.", "structure": {"cell": {"a": 18.394, "b": 3.297, "c": 11.507, "beta": 116.86}, "sites": [["Mg", "2a", 0, 0, 0], ["Mg", "4i", 0.2642, 0, 0.2946], ["Au", "4i", 0.1608, 0, 0.8126], ["Au", "4i", 0.3893, 0, 0.7959], ["In", "2c", 0, 0, 0.5], ["In", "4i", 0.1587, 0, 0.4426], ["In", "4i", 0.3286, 0, 0.9753], ["In", "4i", 0.5197, 0, 0.74]], "relaxed_in": "r²SCAN", "starting_structure": "a guess, made by putting other elements into a known structure and scaling its cell"}, "values": {"mean_charges_e": {"Mg": 1.55, "Au": -1.39, "In": 0.13}, "charges_of_unlike_sites_e": {"Au1": -1.28, "Au2": -1.5, "In1": 0.04, "In2": -0.24, "In3": 0.35, "In4": 0.31}, "mean_basin_volumes_Å3": {"Mg": 7.2, "Au": 29.5, "In": 24.5}}, "ground_state": {"method": "r²SCAN", "program": "our DFT code", "energy_above_hull_meV_per_atom": 127, "magnetic_order": "none"}, "notes_on_the_results": {"notes": ["The remaining notes are on the crystal's structure and ground state.", "The crystal's relaxation moved far from the starting structure."]}, "run_times": {"this_property": ["Our DFT code, r²SCAN single point with Bader charges (14 atoms, 300 k-points): 11 s on 16 vCPUs (AMD EPYC)."]}}